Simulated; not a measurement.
{"formula": "Sc4NSe3", "space_group": "Cmmm", "property": "plasma frequency and Fermi velocity", "method": {"name": "r²SCAN", "program": "The DFT code and BoltzTraP2 26.3.1", "known_error": "In our tests on 28 metals, its plasma frequencies missed the measured ones by 13% in the median and were mostly too high, most of all in the magnets Fe and FeSn, at 1.7 and 2.6 times the measured."}, "notes": ["BoltzTraP2 interpolated the bands from 248 irreducible k-points. The sums over the Fermi surface are at 300 K, without spin–orbit coupling. The plasma frequency is Drude's, unscreened. All electrons are taken to have one mean free path λ, which isn't calculated. Correlations that make electrons heavier are left out."], "values": {"plasma_frequency_eV": 2.68, "rms_fermi_velocity_1e5_m_per_s": 3.44, "resistivity_times_mean_free_path_1e-16_ohm_m2": 25.1, "lowest_plasma_frequency_eV": 2.06, "highest_plasma_frequency_eV": 3.39, "resistivity_times_mean_free_path_along_best_axis_1e-16_ohm_m2": 17.0, "resistivity_times_mean_free_path_along_worst_axis_1e-16_ohm_m2": 40.5}, "structure": {"cell": {"a": 7.545, "b": 10.549, "c": 3.631}, "sites": [["Sc", "4g", 0.2964, 0, 0], ["Sc", "4j", 0, 0.2873, 0.5], ["N", "2c", 0.5, 0, 0.5], ["Se", "2d", 0, 0, 0.5], ["Se", "4e", 0.25, 0.25, 0]], "relaxed_in": "r²SCAN", "starting_structure": "a guess, made by putting other elements into a known structure and scaling its cell"}, "ground_state": {"method": "r²SCAN", "program": "dft", "energy_above_hull_meV_per_atom": 119, "magnetic_order": "none"}, "notes_on_the_results": {"notes": ["The plasma frequency is 3.39 eV along c, 2.43 along b and 2.06 along a, with a root mean square of 2.68. On their own k-mesh, these sums have 0.42 states per eV and atom at the Fermi level.", "The resistivity times λ is 17.0 × 10⁻¹⁶ Ω m² along c, 27.9 along b and 40.5 along a, with a harmonic mean of 25.1."]}, "run_times": {"this_property": ["r²SCAN single point with band energies (8 atoms, 324 k-points, bands at 96 k-points): 18 s on 4 vCPUs (AMD EPYC).", "r²SCAN single point with band energies, 2 runs (8 atoms, 324 k-points): 10 s (bands at 248 k-points) and 13 s (bands at 320 k-points) on 16 vCPUs (AMD EPYC).", "BoltzTraP2, band interpolation and Boltzmann transport, 2 runs (8 atoms, 4 bands): 3 s (96 irreducible k-points) and 3 s (248 irreducible k-points) on 4 vCPUs (AMD EPYC).", "Together these used 7.7 vCPU-minutes."]}}